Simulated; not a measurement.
{"formula": "K2RuOF4", "space_group": "Pbam", "property": "orbital make-up of the electronic states", "method": {"name": "r²SCAN, with Löwdin's projections of the states", "program": "our DFT code", "known_error": "In our tests on 61 crystals, our DFT code and VASP agreed within 0.05 eV on a centre and 1 point on a share nine times in ten, but another choice of orbitals often changes a share by 10 to 60% of itself, and typically moves a centre by 0.1 eV, or by 0.3 for an early metal's d and 0.7 for a metal's p."}, "notes": ["Our DFT code projects the states on free atoms' orbitals, made orthogonal by Löwdin's method, and our own script averages over energy, so counts and shares are approximate.", "A shell's centre is the mean energy of the middle 80% of its filled states, over all its element's atoms, and its marks are the means around their 10% and 90% points. Its count includes its share of the bonds, so a formally empty shell has one too.", "What a shell has below the lowest energy that is counted, as in the 2s bands of N, O and F, is left out, so its count can be short.", "Energies are from the valence-band top, and states are counted down to −12 eV, or −17 for K 3p. A shell may have gaps between its marks, so its centre is a mean and needn't be a level. Weight in a distant band can pull a mark far out, and the centre too.", "The shares of the highest filled and the lowest empty state are means over any states that are degenerate with them. Those within 0.3 eV can differ, since a flatter band nearby can outweigh that state.", "The rest of the states lies in shells that aren't named, such as most elements' outer s, or in no orbital, as between the atoms. Most metals' empty p shells aren't projected on, so their neighbours' counts and shares take in part of that weight.", "The remaining notes are on the crystal's structure and ground state.", "r²SCAN can choose the wrong magnetic order, or give one to a crystal that really has none."], "caution": "The crystal's structure or ground state is in some doubt; see the notes after the results.", "structure": {"cell": {"a": 6.397, "b": 10.439, "c": 3.654}, "sites": [["K", "4g", 0.0786, 0.3439, 0], ["Ru", "2b", 0, 0, 0.5], ["O", "2a", 0, 0, 0], ["F", "4h", 0.0935, 0.8163, 0.5], ["F", "4h", 0.1961, 0.5437, 0.5]], "relaxed_in": "r²SCAN", "starting_structure": "a guess, made by putting other elements into another crystal's structure, and relaxing or resizing it with learned potentials"}, "values": {"filled_shells": {"K 3p": {"electrons_per_atom": 6.0, "centre_eV": -12.82, "lower_mark_eV": -13.0, "upper_mark_eV": -12.7}, "Ru 4d": {"electrons_per_atom": 5.8, "centre_eV": -3.25, "lower_mark_eV": -6.8, "upper_mark_eV": -0.1}, "O 2p": {"electrons_per_atom": 4.8, "centre_eV": -4.58, "lower_mark_eV": -7.5, "upper_mark_eV": -2.1}, "F 2p": {"electrons_per_atom": 5.6, "centre_eV": -4.4, "lower_mark_eV": -6.0, "upper_mark_eV": -3.1}}, "shares_within_0.3_eV_of_the_valence_band_top_percent": {"Ru 4d": 70, "F 2p": 19, "O 2p": 9, "the rest": 2}, "shares_within_0.3_eV_of_the_conduction_band_bottom_percent": {"Ru 4d": 65, "O 2p": 27, "F 2p": 4, "the rest": 3}, "shares_of_the_highest_filled_state_percent": {"Ru 4d": 75, "F 2p": 24, "the rest": 1}, "shares_of_the_lowest_empty_state_percent": {"Ru 4d": 67, "O 2p": 24, "F 2p": 5, "the rest": 3}}, "ground_state": {"method": "r²SCAN", "program": "our DFT code", "energy_above_hull_meV_per_atom": 0, "magnetic_order": "antiferromagnetic"}, "notes_on_the_results": {"notes": ["The highest energy at which K 3p holds most of the states is −12.55 eV, and the next band begins 3.70 eV above that.", "The remaining notes are on the crystal's structure and ground state.", "Without a U, the gap in r²SCAN of a compound with moments on an open d shell can be several times too narrow.", "The ground state leaves out spin–orbit coupling, which is strong on Ru, and can change or remove the moments, and with them the order and any gap."]}, "run_times": {"this_property": ["Our DFT code, r²SCAN single point with density of states (32 atoms, 48 k-points, 486-point k-mesh for the density of states, spin-polarised): 2.0 min on 16 vCPUs (AMD EPYC)."]}}